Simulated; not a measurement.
{"material": "P4₂/mnm MgF₂(100) on I-42d CdSnAs₂(101)", "family": "junctions of semiconductors and insulators", "design": {"substrate": "CdSnAs2", "film": "MgF2", "fit": 1}, "method": "One abrupt interface between two stoichiometric slabs in vacuum, at 0 K, with the film strained to the substrate. Indices are on the axes of each space group's standard setting. Each crystal was relaxed beforehand in r²SCAN+rVV10 in VASP. The learned potential PET-MAD ranked its faces and endings, and with D3 chose the arrangement, and but for magnetic metals and some other magnets set the film's thinning and inner displacements and each slab's far face, which DFT holds as they are. r²SCAN+rVV10 in our DFT code (PAW, 480 eV, dipole correction) relaxed up to 6 Å on each side of the interface, and the same atoms of each slab alone, for up to three pairs of endings. The values are those of the pair with the highest work of separation less the cost of its two cuts, which is the potential's less what the bare slabs gain in DFT. Band edges are those of the unstrained bulk crystals in HSE06, plus any spin–orbit shift from r²SCAN in VASP, lined up by the atoms' potentials in each slab's middle, and followed to the interface along any field there.", "check_against_measurements": {"summary": "The valence offsets were compared with published measurements on 103 pairs, whatever face was measured, and the conduction offsets on 40, many of them derived from measured gaps. They were 0.91 and 0.93 eV off (root mean square). Half of the valence offsets were within 0.38 eV, but 19 missed by over 1 eV, and the worst by 3.9 eV. Sorted afterwards, those with a face that is said to be made neutral by a partly filled plane, or with a warning of a field, did no better than predicting no change, and those with a gap of over 6 eV were about 1.2 eV off. The work and the dipole are unchecked. About a fifth of the library was added after this comparison: most of its magnets, ordered alloys and semimetals, every crystal of over 24 atoms, and those with Pr, Nd or a noble gas.", "properties": {"valence offset": {"bar": "missed, with a mean error in a change of 0.92 eV, against a bar of 0.35 and 1.76 for predicting no change", "least_change_taken_as_resolved": "0.95 eV"}, "conduction offset": {"bar": "missed, with a mean error in a change of 0.70 eV, against a bar of 0.35 and 1.42 for predicting no change", "least_change_taken_as_resolved": "0.95 eV"}}}, "known_limit": "Our DFT code often warns that a k-mesh, which is shifted off Γ, lacks the crystal's symmetry. For 107 bulk crystals with that warning, the HSE06 gaps were within 0.1 eV of VASP's. Its effect on the slabs is untested.", "warnings": ["Nothing tests how far the two crystals would react in time, or whether this interface could be grown. Other faces, endings or oxygen contents can give very different values."], "caution": "Some of these results are doubtful; see the notes after them.", "substrate": {"formula": "CdSnAs2", "space_group": "I-42d", "lattice_lengths_A": [6.121, 6.121, 11.989], "face": "(101)", "cells_in_the_ending": 2, "outer_planes_before_relaxing": "Cd, As at 0.7 Å, Cd at 1.4 Å, As₂ at 2.1 Å", "on_the_relaxed_bare_face": "each element's outermost atom lies at a depth of 0.0 Å for As, 0.6 Å for Cd and 2.2 Å for Sn", "hse06_gap_eV": 0.19, "r2scan_rvv10_gap_without_spin_orbit_coupling_eV": 0.05, "spin_orbit_coupling_included": true, "bare_ionisation_energy_eV": 4.95, "bare_electron_affinity_eV": 4.75}, "film": {"formula": "MgF2", "space_group": "P4_2/mnm", "lattice_lengths_A": [4.586, 4.586, 3.027], "face": "(100)", "cells_in_the_ending": 1, "outer_planes_before_relaxing": "F, Mg at 0.9 Å, F at 1.8 Å, F at 2.3 Å", "on_the_relaxed_bare_face": "each element's outermost atom lies at a depth of 0.0 Å for F and 0.9 Å for Mg", "note": "The lattice lengths are the unstrained crystal's, and the bare levels the strained film's.", "hse06_gap_eV": 9.63, "r2scan_rvv10_gap_without_spin_orbit_coupling_eV": 8.14, "spin_orbit_coupling_included": false, "bare_ionisation_energy_eV": 11.47, "bare_electron_affinity_eV": 1.83}, "fit": "6 cells of MgF₂(100) on 2 of CdSnAs₂(101), with [001] along [010], in 82.4 Å² and 224 atoms; the film is strained by +1.1% and −2.2% in the plane and +1.0% along its normal", "values": {"valence_offset_eV": -6.16, "conduction_offset_eV": 3.28, "work_of_separation_J_per_m2": 0.26, "shortest_distance_across_A": 2.45, "interface_dipole_eV": 0.36, "alignment": "straddling (type I), with the lower conduction edge in CdSnAs₂ and the higher valence edge in CdSnAs₂"}, "standard_errors": {}, "definitions": {"valence_offset_eV": "The film's valence edge less the substrate's.", "conduction_offset_eV": "The film's conduction edge less the substrate's.", "work_of_separation_J_per_m2": "The energy to part the interface into two relaxed slabs, with the film still strained.", "shortest_distance_across_A": "The shortest distance between an atom of the substrate and one of the film.", "interface_dipole_eV": "How far joining raises the film's levels against the substrate's, from where a common vacuum level puts them."}, "search": ["the learned potential PET-MAD, with D3's dispersion, relaxed 32 placings, and has a work of separation of 0.28 J/m² for this one", "CdSnAs₂(101) is made neutral by a partly filled outer plane, and ends, before relaxing and in 2 cells of its face, in Cd, As at 0.7 Å, Cd at 1.4 Å, As₂ at 2.1 Å", "MgF₂ ends, before relaxing and in one cell of its face, in F, Mg at 0.9 Å, F at 1.8 Å, F at 2.3 Å"], "other_endings": [], "bonding": "shortest distance across 2.45 Å (F–Cd, the film's atom first); contacts within 1.17 times their covalent radii and 0.7 Å of both atoms' shortest: Mg–As 1.2 per nm² at 2.85 Å", "structure": {"cell_A": [[6.121, 0.0, 0.0], [0.0, 13.461, 0.0], [0.0, 0.0, 60.48]], "symbols": "Cd As Cd As As Sn Sn As As Sn Sn As As Cd Cd As As Cd Cd As As Sn Sn As As Sn Sn As As Cd Cd As As Cd Cd As As Sn Sn As As Sn Sn As As Cd Cd As As Cd Cd As As Sn Sn As As Sn Sn As As Cd Cd As As Cd Cd As As Sn Sn As As Sn Sn As As Cd As Cd F Mg F F Mg F F Mg F F Mg F F Mg F F Mg F F Mg F F Mg F F Mg F F Mg F F Mg F F Mg F F Mg F F Mg F F Mg F F Mg F F Mg F F Mg F F Mg F F Mg F F Mg F F Mg F F Mg F F Mg F F Mg F F Mg F F Mg F F Mg F F Mg F F Mg F F Mg F F Mg F F Mg F F Mg F F Mg F F Mg F F Mg F F Mg F F Mg F F Mg F F Mg F F Mg F F Mg F F Mg F F Mg F F Mg F F Mg F F Mg F", "substrate_atoms": 80, "positions_from_the_learned_potential_A": [[3.02, 6.88, 7.17], [1.15, 8.46, 6.62], [2.56, 10.24, 7.93], [1.32, 12.56, 8.07], [4.82, 5.41, 8.21], [2.73, 0.87, 9.33], [0.04, 7.61, 8.82], [4.59, 9.66, 9.52], [1.47, 3.1, 9.22], [6.07, 11.71, 10.15], [3.1, 4.95, 10.17], [4.67, 0.35, 10.92], [1.56, 6.99, 10.88], [0.12, 2.46, 11.46], [3.04, 9.05, 11.57], [1.49, 11.1, 12.21], [4.59, 4.36, 12.24], [3.06, 13.12, 12.9], [0.0, 6.39, 12.9], [1.53, 1.7, 13.61], [4.59, 8.43, 13.61], [3.06, 3.72, 14.27], [0.0, 10.45, 14.27], [4.62, 12.48, 14.95], [1.56, 5.75, 14.95], [0.0, 1.05, 15.63], [3.06, 7.78, 15.63], [4.59, 3.07, 16.29], [1.53, 9.8, 16.29], [0.0, 5.11, 16.99], [3.06, 11.84, 16.99], [1.5, 0.41, 17.67], [4.56, 7.14, 17.67], [3.06, 2.44, 18.35], [0.0, 9.17, 18.35], [1.53, 4.48, 19.06], [4.59, 11.22, 19.06], [3.06, 6.5, 19.72], [0.0, 13.23, 19.72], [4.62, 1.8, 20.4], [1.56, 8.53, 20.4], [0.0, 3.83, 21.08], [3.06, 10.56, 21.08], [4.59, 5.85, 21.74], [1.53, 12.58, 21.74], [0.0, 7.89, 22.44], [3.06, 1.16, 22.44], [1.5, 3.19, 23.12], [4.56, 9.93, 23.12], [3.06, 5.22, 23.81], [0.0, 11.96, 23.81], [1.53, 7.27, 24.51], [4.59, 0.54, 24.51], [3.06, 9.29, 25.17], [0.0, 2.56, 25.17], [4.62, 4.59, 25.85], [1.56, 11.32, 25.85], [0.0, 6.62, 26.53], [3.06, 13.35, 26.53], [4.59, 8.63, 27.19], [1.53, 1.9, 27.19], [0.0, 10.68, 27.9], [3.06, 3.95, 27.9], [1.54, 6.0, 28.52], [4.55, 12.7, 28.6], [3.19, 7.9, 29.36], [0.02, 1.25, 29.27], [1.62, 10.01, 29.88], [4.62, 3.31, 29.89], [3.02, 12.1, 30.68], [0.02, 5.38, 30.54], [4.55, 7.22, 31.57], [1.49, 0.64, 31.37], [5.81, 9.45, 31.46], [3.04, 2.74, 31.93], [4.36, 11.16, 32.74], [1.79, 5.0, 32.45], [5.65, 13.45, 33.07], [4.27, 1.96, 34.07], [6.06, 3.64, 33.5], [4.41, 10.81, 53.86], [5.94, 10.18, 52.91], [4.41, 9.1, 52.08], [5.94, 11.4, 51.4], [4.41, 12.36, 50.55], [5.94, 8.81, 49.68], [4.41, 11.05, 49.09], [5.94, 10.12, 48.21], [4.41, 9.21, 47.33], [5.94, 11.45, 46.78], [4.41, 12.37, 45.9], [5.94, 8.79, 45.02], [4.41, 11.04, 44.47], [5.94, 10.12, 43.58], [4.41, 9.21, 42.7], [5.94, 11.45, 42.15], [4.41, 12.37, 41.27], [5.94, 8.8, 40.38], [4.41, 11.05, 39.81], [5.94, 10.11, 38.95], [4.41, 9.18, 38.06], [5.94, 11.36, 37.42], [4.41, 12.36, 36.56], [5.94, 8.51, 35.59], [4.41, 6.32, 53.86], [5.94, 5.69, 52.91], [4.41, 4.62, 52.08], [5.94, 6.92, 51.4], [4.41, 7.88, 50.55], [5.94, 4.32, 49.68], [4.41, 6.56, 49.09], [5.94, 5.64, 48.21], [4.41, 4.72, 47.33], [5.94, 6.97, 46.78], [4.41, 7.88, 45.9], [5.94, 4.31, 45.02], [4.41, 6.55, 44.47], [5.94, 5.64, 43.58], [4.41, 4.72, 42.7], [5.94, 6.97, 42.15], [4.41, 7.88, 41.27], [5.93, 4.32, 40.4], [4.41, 6.58, 39.81], [5.93, 5.64, 38.97], [4.41, 4.66, 38.1], [5.94, 6.88, 37.44], [4.41, 7.92, 36.59], [5.99, 4.37, 35.8], [4.41, 1.83, 53.86], [5.94, 1.2, 52.91], [4.41, 0.13, 52.08], [5.94, 2.43, 51.4], [4.41, 3.39, 50.55], [5.94, 13.3, 49.68], [4.41, 2.07, 49.09], [5.94, 1.15, 48.21], [4.41, 0.23, 47.33], [5.94, 2.48, 46.78], [4.41, 3.39, 45.9], [5.94, 13.28, 45.02], [4.41, 2.06, 44.47], [5.94, 1.15, 43.58], [4.41, 0.23, 42.7], [5.94, 2.48, 42.15], [4.41, 3.39, 41.27], [5.94, 13.28, 40.35], [4.41, 2.08, 39.77], [5.94, 1.16, 38.9], [4.42, 0.21, 37.98], [5.95, 2.4, 37.34], [4.37, 3.47, 36.52], [5.99, 12.85, 35.48], [1.35, 10.81, 53.86], [2.88, 10.18, 52.91], [1.35, 9.1, 52.08], [2.88, 11.4, 51.4], [1.35, 12.36, 50.55], [2.88, 8.81, 49.68], [1.35, 11.05, 49.09], [2.88, 10.12, 48.21], [1.35, 9.21, 47.33], [2.88, 11.45, 46.78], [1.35, 12.37, 45.9], [2.88, 8.79, 45.02], [1.35, 11.04, 44.47], [2.88, 10.12, 43.58], [1.35, 9.21, 42.7], [2.88, 11.45, 42.15], [1.35, 12.37, 41.27], [2.88, 8.8, 40.39], [1.35, 11.05, 39.8], [2.88, 10.1, 38.96], [1.35, 9.19, 38.05], [2.9, 11.36, 37.46], [1.38, 12.34, 36.6], [2.88, 8.54, 35.61], [1.35, 6.32, 53.86], [2.88, 5.69, 52.91], [1.35, 4.62, 52.08], [2.88, 6.92, 51.4], [1.35, 7.88, 50.55], [2.88, 4.32, 49.68], [1.35, 6.56, 49.09], [2.88, 5.64, 48.21], [1.35, 4.72, 47.33], [2.88, 6.97, 46.78], [1.35, 7.88, 45.9], [2.88, 4.31, 45.02], [1.35, 6.55, 44.47], [2.88, 5.64, 43.58], [1.35, 4.72, 42.7], [2.88, 6.97, 42.15], [1.35, 7.88, 41.27], [2.88, 4.32, 40.4], [1.35, 6.59, 39.81], [2.89, 5.64, 38.97], [1.34, 4.68, 38.2], [2.88, 6.88, 37.44], [1.35, 7.91, 36.59], [2.82, 4.35, 35.79], [1.35, 1.83, 53.86], [2.88, 1.2, 52.91], [1.35, 0.13, 52.08], [2.88, 2.43, 51.4], [1.35, 3.39, 50.55], [2.88, 13.3, 49.68], [1.35, 2.07, 49.09], [2.88, 1.15, 48.21], [1.35, 0.23, 47.33], [2.88, 2.48, 46.78], [1.35, 3.39, 45.9], [2.88, 13.28, 45.02], [1.35, 2.06, 44.47], [2.88, 1.15, 43.58], [1.35, 0.23, 42.7], [2.88, 2.48, 42.15], [1.35, 3.39, 41.27], [2.88, 13.28, 40.35], [1.35, 2.08, 39.77], [2.88, 1.15, 38.91], [1.35, 0.21, 38.0], [2.86, 2.4, 37.39], [1.36, 3.53, 36.7], [2.87, 12.84, 35.52]], "relaxed_positions_A": [[3.02, 6.88, 7.17], [1.15, 8.46, 6.62], [2.56, 10.24, 7.93], [1.32, 12.56, 8.07], [4.82, 5.41, 8.21], [2.73, 0.87, 9.33], [0.04, 7.61, 8.82], [4.59, 9.66, 9.52], [1.47, 3.1, 9.22], [6.07, 11.71, 10.15], [3.1, 4.95, 10.17], [4.67, 0.35, 10.92], [1.56, 6.99, 10.88], [0.12, 2.46, 11.46], [3.04, 9.05, 11.57], [1.49, 11.1, 12.21], [4.59, 4.36, 12.24], [3.06, 13.12, 12.9], [0.0, 6.39, 12.9], [1.53, 1.7, 13.61], [4.59, 8.43, 13.61], [3.06, 3.72, 14.27], [0.0, 10.45, 14.27], [4.62, 12.48, 14.95], [1.56, 5.75, 14.95], [0.0, 1.05, 15.63], [3.06, 7.78, 15.63], [4.59, 3.07, 16.29], [1.53, 9.8, 16.29], [0.0, 5.11, 16.99], [3.06, 11.84, 16.99], [1.5, 0.41, 17.67], [4.56, 7.14, 17.67], [3.06, 2.44, 18.35], [0.0, 9.17, 18.35], [1.53, 4.48, 19.06], [4.59, 11.22, 19.06], [3.06, 6.5, 19.72], [0.0, 13.23, 19.72], [4.62, 1.8, 20.4], [1.56, 8.53, 20.4], [0.0, 3.83, 21.08], [3.06, 10.56, 21.08], [4.59, 5.85, 21.74], [1.53, 12.58, 21.74], [0.0, 7.89, 22.44], [3.06, 1.16, 22.44], [1.5, 3.19, 23.12], [4.56, 9.93, 23.12], [3.06, 5.22, 23.81], [0.0, 11.96, 23.81], [1.53, 7.27, 24.51], [4.59, 0.54, 24.51], [3.06, 9.29, 25.17], [0.0, 2.56, 25.17], [4.62, 4.59, 25.85], [1.56, 11.32, 25.85], [0.0, 6.62, 26.53], [3.06, 13.35, 26.53], [4.59, 8.63, 27.19], [1.53, 1.9, 27.19], [0.0, 10.68, 27.9], [3.06, 3.95, 27.9], [1.53, 6.01, 28.54], [4.54, 12.69, 28.6], [3.19, 7.92, 29.36], [0.01, 1.25, 29.25], [1.61, 10.02, 29.92], [4.63, 3.32, 29.91], [3.02, 12.11, 30.68], [0.03, 5.39, 30.57], [4.54, 7.23, 31.59], [1.52, 0.68, 31.35], [5.78, 9.47, 31.49], [3.05, 2.77, 31.95], [4.36, 11.21, 32.77], [1.77, 5.01, 32.51], [5.69, 13.47, 33.02], [4.25, 1.93, 34.1], [6.04, 3.6, 33.49], [4.41, 10.8, 53.83], [5.94, 10.17, 52.88], [4.41, 9.09, 52.05], [5.94, 11.39, 51.37], [4.41, 12.35, 50.52], [5.94, 8.8, 49.65], [4.41, 11.04, 49.06], [5.94, 10.11, 48.19], [4.41, 9.2, 47.31], [5.94, 11.44, 46.76], [4.41, 12.36, 45.87], [5.94, 8.78, 44.99], [4.41, 11.03, 44.44], [5.94, 10.11, 43.56], [4.41, 9.2, 42.67], [5.94, 11.44, 42.12], [4.41, 12.36, 41.24], [5.94, 8.8, 40.37], [4.41, 11.03, 39.79], [5.94, 10.1, 38.91], [4.42, 9.16, 38.04], [5.93, 11.35, 37.4], [4.41, 12.37, 36.51], [5.94, 8.53, 35.58], [4.41, 6.31, 53.83], [5.94, 5.68, 52.88], [4.41, 4.61, 52.05], [5.94, 6.91, 51.37], [4.41, 7.87, 50.52], [5.94, 4.32, 49.65], [4.41, 6.55, 49.06], [5.94, 5.63, 48.19], [4.41, 4.71, 47.31], [5.94, 6.96, 46.76], [4.41, 7.87, 45.87], [5.94, 4.3, 44.99], [4.41, 6.54, 44.44], [5.94, 5.63, 43.56], [4.41, 4.71, 42.67], [5.94, 6.96, 42.12], [4.41, 7.87, 41.24], [5.93, 4.32, 40.39], [4.41, 6.56, 39.79], [5.93, 5.63, 38.93], [4.41, 4.64, 38.1], [5.94, 6.87, 37.42], [4.41, 7.91, 36.55], [5.98, 4.39, 35.81], [4.41, 1.82, 53.83], [5.94, 1.2, 52.88], [4.41, 0.12, 52.05], [5.94, 2.42, 51.37], [4.41, 3.38, 50.52], [5.94, 13.29, 49.65], [4.41, 2.07, 49.06], [5.94, 1.14, 48.19], [4.41, 0.22, 47.31], [5.94, 2.47, 46.76], [4.41, 3.38, 45.87], [5.94, 13.27, 44.99], [4.41, 2.05, 44.44], [5.94, 1.14, 43.56], [4.41, 0.22, 42.67], [5.94, 2.47, 42.12], [4.41, 3.38, 41.24], [5.94, 13.28, 40.33], [4.41, 2.06, 39.76], [5.94, 1.15, 38.86], [4.41, 0.2, 37.97], [5.95, 2.39, 37.33], [4.38, 3.47, 36.49], [5.99, 12.88, 35.49], [1.35, 10.8, 53.83], [2.88, 10.17, 52.88], [1.35, 9.09, 52.05], [2.88, 11.39, 51.37], [1.35, 12.35, 50.52], [2.88, 8.8, 49.65], [1.35, 11.04, 49.06], [2.88, 10.11, 48.19], [1.35, 9.2, 47.31], [2.88, 11.44, 46.76], [1.35, 12.36, 45.87], [2.88, 8.78, 44.99], [1.35, 11.03, 44.44], [2.88, 10.11, 43.56], [1.35, 9.2, 42.67], [2.88, 11.44, 42.12], [1.35, 12.36, 41.24], [2.88, 8.8, 40.37], [1.35, 11.04, 39.78], [2.88, 10.09, 38.91], [1.35, 9.17, 38.04], [2.9, 11.35, 37.43], [1.37, 12.33, 36.57], [2.87, 8.54, 35.6], [1.35, 6.31, 53.83], [2.88, 5.68, 52.88], [1.35, 4.61, 52.05], [2.88, 6.91, 51.37], [1.35, 7.87, 50.52], [2.88, 4.32, 49.65], [1.35, 6.55, 49.06], [2.88, 5.63, 48.19], [1.35, 4.71, 47.31], [2.88, 6.96, 46.76], [1.35, 7.87, 45.87], [2.88, 4.3, 44.99], [1.35, 6.54, 44.44], [2.88, 5.63, 43.56], [1.35, 4.71, 42.67], [2.88, 6.96, 42.12], [1.35, 7.87, 41.24], [2.88, 4.31, 40.39], [1.35, 6.57, 39.79], [2.89, 5.62, 38.93], [1.34, 4.66, 38.19], [2.88, 6.87, 37.42], [1.35, 7.9, 36.55], [2.82, 4.38, 35.8], [1.35, 1.82, 53.83], [2.88, 1.2, 52.88], [1.35, 0.12, 52.05], [2.88, 2.42, 51.37], [1.35, 3.38, 50.52], [2.88, 13.29, 49.65], [1.35, 2.07, 49.06], [2.88, 1.14, 48.19], [1.35, 0.22, 47.31], [2.88, 2.47, 46.76], [1.35, 3.38, 45.87], [2.88, 13.27, 44.99], [1.35, 2.05, 44.44], [2.88, 1.14, 43.56], [1.35, 0.22, 42.67], [2.88, 2.47, 42.12], [1.35, 3.38, 41.24], [2.88, 13.28, 40.34], [1.35, 2.06, 39.76], [2.88, 1.14, 38.87], [1.35, 0.19, 37.99], [2.85, 2.4, 37.38], [1.36, 3.52, 36.66], [2.86, 12.86, 35.52]], "largest_force_eV_per_A": 0.05}, "notes_on_the_results": {"warnings": ["CdSnAs₂'s bare levels, and so the dipole, are those of its partly filled plane, and may be far from a real surface's. So may the line-up, where the crystals hardly bond.", "r²SCAN inverts CdSnAs₂'s bands, at least with spin–orbit coupling, so its shifts are those of its p and s levels at Γ, which were told apart once beforehand. Its edges are less sure for that.", "The joined cell has rearranged, moving an atom of Cd in CdSnAs₂ by 1.3 Å, and another search could end elsewhere.", "Alone, the slab of CdSnAs₂ has rearranged, moving an atom of Cd by 1.2 Å, much as in the joined cell. Its bare levels are that slab's, and the work is measured against it."]}, "run_times": ["structure search with the learned potential PET-MAD and D3 (224 atoms): 428 s on 16 vCPUs (Intel Xeon).", "r²SCAN+rVV10 potentials and edges of a bulk crystal in our DFT code, 2 runs (6 to 8 atoms): 3 to 7 s each on 16 vCPUs (AMD EPYC).", "HSE06 band edges of a bulk crystal in our DFT code, 2 runs (6 to 8 atoms): 5 to 13 s each on 16 vCPUs (AMD EPYC, Intel Xeon).", "r²SCAN+rVV10 relaxation of a slab in our DFT code, 3 runs (80 to 224 atoms): 247 to 2,555 s each on 16 vCPUs (Intel Xeon).", "r²SCAN+rVV10 single point of a slab in our DFT code, 3 runs (80 to 224 atoms): 146 to 610 s each on 16 vCPUs (Intel Xeon)."]}